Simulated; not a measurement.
{"material": "F-43m ZnSe(110) on R-3 CaSnO₃(10-14)", "family": "junctions of semiconductors and insulators", "design": {"substrate": "CaSnO3 R-3", "film": "ZnSe", "fit": 1}, "method": "One abrupt interface between two stoichiometric slabs in vacuum, at 0 K, with the film strained to the substrate. Indices are on the axes of each space group's standard setting. Each crystal was relaxed beforehand in r²SCAN+rVV10 in VASP. The learned potential PET-MAD ranked its faces and endings, and with D3 chose the arrangement, and but for magnetic metals and some other magnets set the film's thinning and inner displacements and each slab's far face, which DFT holds as they are. r²SCAN+rVV10 in our DFT code (PAW, 480 eV, dipole correction) relaxed up to 6 Å on each side of the interface, and the same atoms of each slab alone, for up to three pairs of endings. The values are those of the pair with the highest work of separation less the cost of its two cuts, which is the potential's less what the bare slabs gain in DFT. Band edges are those of the unstrained bulk crystals in HSE06, plus any spin–orbit shift from r²SCAN in VASP, lined up by the atoms' potentials in each slab's middle, and followed to the interface along any field there.", "check_against_measurements": {"summary": "The valence offsets were compared with published measurements on 103 pairs, whatever face was measured, and the conduction offsets on 40, many of them derived from measured gaps. They were 0.91 and 0.93 eV off (root mean square). Half of the valence offsets were within 0.38 eV, but 19 missed by over 1 eV, and the worst by 3.9 eV. Sorted afterwards, those with a face that is said to be made neutral by a partly filled plane, or with a warning of a field, did no better than predicting no change, and those with a gap of over 6 eV were about 1.2 eV off. The work and the dipole are unchecked. About a fifth of the library was added after this comparison: most of its magnets, ordered alloys and semimetals, every crystal of over 24 atoms, and those with Pr, Nd or a noble gas.", "properties": {"valence offset": {"bar": "missed, with a mean error in a change of 0.92 eV, against a bar of 0.35 and 1.76 for predicting no change", "least_change_taken_as_resolved": "0.95 eV"}, "conduction offset": {"bar": "missed, with a mean error in a change of 0.70 eV, against a bar of 0.35 and 1.42 for predicting no change", "least_change_taken_as_resolved": "0.95 eV"}}}, "known_limit": "Our DFT code often warns that a k-mesh, which is shifted off Γ, lacks the crystal's symmetry. For 107 bulk crystals with that warning, the HSE06 gaps were within 0.1 eV of VASP's. Its effect on the slabs is untested.", "warnings": ["Nothing tests how far the two crystals would react in time, or whether this interface could be grown. Other faces, endings or oxygen contents can give very different values."], "substrate": {"formula": "CaSnO3", "space_group": "R-3", "lattice_lengths_A": [5.504, 5.504, 15.254], "face": "(10-14)", "cells_in_the_ending": 1, "outer_planes_before_relaxing": "O, SnO₂ at 0.8 Å, Ca at 1.1 Å, CaSn at 1.5 Å", "on_the_relaxed_bare_face": "each element's outermost atom lies at a depth of 0.0 Å for O, 1.0 Å for Sn and 1.1 Å for Ca", "hse06_gap_eV": 4.8, "r2scan_rvv10_gap_without_spin_orbit_coupling_eV": 3.74, "spin_orbit_coupling_included": true, "bare_ionisation_energy_eV": 7.89, "bare_electron_affinity_eV": 3.09}, "film": {"formula": "ZnSe", "space_group": "F-43m", "lattice_lengths_A": [5.645, 5.645, 5.645], "face": "(110)", "cells_in_the_ending": 1, "outer_planes_before_relaxing": "ZnSe, ZnSe at 2.0 Å", "on_the_relaxed_bare_face": "each element's outermost atom lies at a depth of 0.0 Å for Se and 0.6 Å for Zn", "note": "The lattice lengths are the unstrained crystal's, and the bare levels the strained film's.", "hse06_gap_eV": 2.34, "r2scan_rvv10_gap_without_spin_orbit_coupling_eV": 1.87, "spin_orbit_coupling_included": true, "bare_ionisation_energy_eV": 6.15, "bare_electron_affinity_eV": 3.81}, "fit": "2 cells of ZnSe(110) on 1 of CaSnO₃(10-14), with [001] along [1-210], in 44.8 Å² and 110 atoms; the film is strained by +1.9% and −2.5% in the plane and +0.7% along its normal", "values": {"valence_offset_eV": 2.19, "conduction_offset_eV": -0.27, "work_of_separation_J_per_m2": 1.1, "shortest_distance_across_A": 1.95, "interface_dipole_eV": 0.44, "alignment": "straddling (type I), with the lower conduction edge in ZnSe and the higher valence edge in ZnSe"}, "standard_errors": {}, "definitions": {"valence_offset_eV": "The film's valence edge less the substrate's.", "conduction_offset_eV": "The film's conduction edge less the substrate's.", "work_of_separation_J_per_m2": "The energy to part the interface into two relaxed slabs, with the film still strained.", "shortest_distance_across_A": "The shortest distance between an atom of the substrate and one of the film.", "interface_dipole_eV": "How far joining raises the film's levels against the substrate's, from where a common vacuum level puts them."}, "search": ["the learned potential PET-MAD, with D3's dispersion, relaxed 32 placings, and has a work of separation of 1.11 J/m² for this one", "CaSnO₃ ends, before relaxing and in one cell of its face, in O, SnO₂ at 0.8 Å, Ca at 1.1 Å, CaSn at 1.5 Å", "ZnSe ends, before relaxing and in one cell of its face, in ZnSe, ZnSe at 2.0 Å"], "other_endings": [], "bonding": "shortest distance across 1.95 Å (Zn–O, the film's atom first); contacts within 1.17 times their covalent radii and 0.7 Å of both atoms' shortest: Zn–O 4.5 per nm² at 1.95–2.00 Å, Se–Sn 2.2 per nm² at 2.86 Å, Se–Ca 4.5 per nm² at 3.09–3.19 Å", "structure": {"cell_A": [[5.504, 0.0, 0.0], [0.0, 8.139, 0.0], [0.0, 0.0, 53.76]], "symbols": "O O O Sn Ca Ca Sn O O O O O O Sn Ca Ca Sn O O O O O O Sn Ca Ca Sn O O O O O O Sn Ca Ca Sn O O O O O O Sn Ca Ca Sn O O O O O O Sn Ca Ca Sn O O O O O O Sn Ca Ca Sn O O O Zn Se Zn Se Zn Se Zn Se Zn Se Zn Se Zn Se Zn Se Zn Se Zn Se Zn Se Zn Se Zn Se Zn Se Zn Se Zn Se Zn Se Zn Se Zn Se Zn Se", "substrate_atoms": 70, "positions_from_the_learned_potential_A": [[3.83, 0.21, 6.94], [5.06, 5.6, 7.56], [0.91, 1.28, 7.65], [5.43, 7.57, 7.91], [5.49, 3.33, 8.02], [2.92, 5.33, 8.32], [2.73, 0.9, 8.46], [1.75, 7.17, 8.79], [3.36, 2.91, 8.66], [4.33, 8.09, 9.56], [1.13, 4.16, 9.79], [2.09, 1.3, 10.46], [3.7, 5.09, 10.51], [2.74, 3.21, 10.73], [2.74, 7.13, 11.0], [0.01, 0.78, 11.26], [0.0, 4.69, 11.44], [4.54, 2.82, 11.65], [0.66, 6.6, 11.75], [1.63, 3.71, 12.4], [3.88, 7.91, 12.78], [4.84, 5.01, 13.44], [0.96, 0.67, 13.5], [0.0, 6.93, 13.73], [0.0, 2.7, 13.93], [2.75, 4.5, 14.23], [2.75, 0.27, 14.43], [1.79, 6.53, 14.66], [3.42, 2.19, 14.72], [4.38, 7.43, 15.38], [1.12, 3.49, 15.76], [2.09, 0.59, 16.42], [3.71, 4.39, 16.48], [2.75, 2.51, 16.71], [2.75, 6.43, 16.9], [0.0, 0.08, 17.21], [5.5, 3.99, 17.4], [4.54, 2.11, 17.63], [0.67, 5.91, 17.69], [1.63, 3.01, 18.35], [3.88, 7.21, 18.73], [4.84, 4.31, 19.39], [0.96, 8.11, 19.46], [0.0, 6.23, 19.69], [0.0, 2.01, 19.88], [2.75, 3.8, 20.18], [2.75, 7.71, 20.38], [1.79, 5.83, 20.61], [3.42, 1.5, 20.67], [4.38, 6.73, 21.33], [1.12, 2.8, 21.71], [2.1, 8.05, 22.38], [3.7, 3.7, 22.41], [2.76, 1.83, 22.68], [2.75, 5.73, 22.89], [0.01, 7.54, 23.08], [0.0, 3.31, 23.32], [4.58, 1.42, 23.56], [0.58, 5.26, 23.52], [1.68, 2.38, 24.36], [3.87, 6.65, 24.68], [4.79, 3.6, 25.26], [0.98, 7.47, 25.36], [5.45, 5.57, 25.5], [5.49, 1.3, 25.71], [2.82, 3.25, 26.3], [2.71, 6.95, 26.39], [1.73, 5.13, 26.26], [3.61, 0.62, 26.91], [4.18, 5.63, 27.12], [2.53, 6.97, 46.21], [3.62, 0.86, 46.82], [4.86, 4.93, 44.73], [0.73, 6.97, 44.63], [2.13, 6.96, 42.63], [3.5, 4.93, 42.67], [4.87, 4.92, 40.64], [0.73, 6.96, 40.64], [2.12, 6.96, 38.63], [3.49, 4.92, 38.63], [4.87, 4.92, 36.62], [0.73, 6.96, 36.62], [2.12, 6.96, 34.61], [3.49, 4.92, 34.61], [4.84, 4.9, 32.58], [0.7, 6.94, 32.64], [2.18, 6.98, 30.72], [3.47, 4.9, 30.56], [5.1, 5.09, 28.74], [0.97, 7.13, 28.67], [2.53, 2.9, 46.21], [3.62, 4.93, 46.82], [4.86, 0.86, 44.73], [0.73, 2.9, 44.63], [2.13, 2.9, 42.63], [3.5, 0.86, 42.67], [4.87, 0.85, 40.64], [0.73, 2.89, 40.64], [2.12, 2.89, 38.63], [3.49, 0.85, 38.63], [4.87, 0.85, 36.62], [0.73, 2.89, 36.62], [2.12, 2.89, 34.61], [3.49, 0.85, 34.61], [4.92, 0.89, 32.63], [0.76, 2.91, 32.58], [2.03, 2.86, 30.46], [3.48, 0.89, 30.67], [4.68, 0.72, 28.61], [0.62, 2.83, 28.43]], "relaxed_positions_A": [[3.83, 0.21, 6.94], [5.06, 5.6, 7.56], [0.91, 1.28, 7.65], [5.43, 7.57, 7.91], [5.49, 3.33, 8.02], [2.92, 5.33, 8.32], [2.73, 0.9, 8.46], [1.75, 7.17, 8.79], [3.36, 2.91, 8.66], [4.33, 8.09, 9.56], [1.13, 4.16, 9.79], [2.09, 1.3, 10.46], [3.7, 5.09, 10.51], [2.74, 3.21, 10.73], [2.74, 7.13, 11.0], [0.01, 0.78, 11.26], [0.0, 4.69, 11.44], [4.54, 2.82, 11.65], [0.66, 6.6, 11.75], [1.63, 3.71, 12.4], [3.88, 7.91, 12.78], [4.84, 5.01, 13.44], [0.96, 0.67, 13.5], [0.0, 6.93, 13.73], [0.0, 2.7, 13.93], [2.75, 4.5, 14.23], [2.75, 0.27, 14.43], [1.79, 6.53, 14.66], [3.42, 2.19, 14.72], [4.38, 7.43, 15.38], [1.12, 3.49, 15.76], [2.09, 0.59, 16.42], [3.71, 4.39, 16.48], [2.75, 2.51, 16.71], [2.75, 6.43, 16.9], [0.0, 0.08, 17.21], [5.5, 3.99, 17.4], [4.54, 2.11, 17.63], [0.67, 5.91, 17.69], [1.63, 3.01, 18.35], [3.88, 7.21, 18.73], [4.84, 4.31, 19.39], [0.96, 8.11, 19.46], [0.0, 6.23, 19.69], [0.0, 2.01, 19.88], [2.75, 3.8, 20.18], [2.75, 7.71, 20.38], [1.79, 5.83, 20.61], [3.42, 1.5, 20.67], [4.38, 6.73, 21.33], [1.12, 2.8, 21.71], [2.1, 8.05, 22.37], [3.7, 3.7, 22.41], [2.76, 1.83, 22.68], [2.75, 5.73, 22.9], [0.01, 7.54, 23.09], [0.0, 3.31, 23.32], [4.57, 1.42, 23.55], [0.58, 5.26, 23.52], [1.68, 2.39, 24.36], [3.87, 6.65, 24.68], [4.79, 3.6, 25.25], [0.99, 7.48, 25.35], [5.45, 5.57, 25.5], [5.48, 1.3, 25.7], [2.82, 3.25, 26.3], [2.71, 6.95, 26.39], [1.74, 5.12, 26.23], [3.62, 0.61, 26.91], [4.18, 5.63, 27.11], [2.54, 6.98, 46.22], [3.62, 0.87, 46.84], [4.86, 4.94, 44.75], [0.73, 6.98, 44.65], [2.14, 6.97, 42.64], [3.51, 4.94, 42.68], [4.88, 4.93, 40.65], [0.74, 6.97, 40.65], [2.13, 6.97, 38.64], [3.49, 4.93, 38.64], [4.88, 4.93, 36.64], [0.74, 6.97, 36.63], [2.13, 6.97, 34.63], [3.49, 4.93, 34.63], [4.84, 4.9, 32.6], [0.7, 6.95, 32.65], [2.19, 6.98, 30.73], [3.48, 4.9, 30.57], [5.1, 5.09, 28.74], [0.98, 7.13, 28.67], [2.54, 2.91, 46.22], [3.62, 4.94, 46.84], [4.86, 0.87, 44.75], [0.73, 2.91, 44.65], [2.14, 2.9, 42.64], [3.51, 0.87, 42.68], [4.88, 0.86, 40.65], [0.74, 2.9, 40.65], [2.13, 2.9, 38.64], [3.49, 0.86, 38.64], [4.88, 0.86, 36.64], [0.74, 2.9, 36.63], [2.13, 2.9, 34.63], [3.49, 0.86, 34.63], [4.92, 0.9, 32.64], [0.77, 2.92, 32.59], [2.03, 2.86, 30.47], [3.49, 0.9, 30.67], [4.68, 0.71, 28.6], [0.62, 2.83, 28.43]], "largest_force_eV_per_A": 0.045}, "run_times": ["structure search with the learned potential PET-MAD and D3 (110 atoms): 441 s on 16 vCPUs (AMD EPYC).", "r²SCAN+rVV10 potentials and edges of a bulk crystal in our DFT code, 2 runs (2 to 10 atoms): 5 to 6 s each on 16 vCPUs (AMD EPYC, Intel Xeon).", "HSE06 band edges of a bulk crystal in our DFT code, 2 runs (2 to 10 atoms): 6 to 25 s each on 16 vCPUs (AMD EPYC, Intel Xeon).", "r²SCAN+rVV10 relaxation of a slab in our DFT code, 3 runs (40 to 110 atoms): 20 to 158 s each on 16 vCPUs (AMD EPYC).", "r²SCAN+rVV10 single point of a slab in our DFT code, 3 runs (40 to 110 atoms): 41 to 408 s each on 16 vCPUs (AMD EPYC, Intel Xeon)."]}